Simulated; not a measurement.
{"material": "P-3m1 CaCd₂Sb₂(0001) on P6₃/mmc BaAgP(0001)", "family": "junctions of semiconductors and insulators", "design": {"substrate": "BaAgP", "film": "CaCd2Sb2", "fit": 1}, "method": "One abrupt interface between two stoichiometric slabs in vacuum, at 0 K, with the film strained to the substrate. Indices are on the axes of each space group's standard setting. Each crystal was relaxed beforehand in r²SCAN+rVV10 in VASP. The learned potential PET-MAD ranked its faces and endings, and with D3 chose the arrangement, and but for magnetic metals and some other magnets set the film's thinning and inner displacements and each slab's far face, which DFT holds as they are. r²SCAN+rVV10 in our DFT code (PAW, 480 eV, dipole correction) relaxed up to 6 Å on each side of the interface, and the same atoms of each slab alone, for up to three pairs of endings. The values are those of the pair with the highest work of separation less the cost of its two cuts, which is the potential's less what the bare slabs gain in DFT. Band edges are those of the unstrained bulk crystals in HSE06, plus any spin–orbit shift from r²SCAN in VASP, lined up by the atoms' potentials in each slab's middle, and followed to the interface along any field there.", "check_against_measurements": {"summary": "The valence offsets were compared with published measurements on 103 pairs, whatever face was measured, and the conduction offsets on 40, many of them derived from measured gaps. They were 0.91 and 0.93 eV off (root mean square). Half of the valence offsets were within 0.38 eV, but 19 missed by over 1 eV, and the worst by 3.9 eV. Sorted afterwards, those with a face that is said to be made neutral by a partly filled plane, or with a warning of a field, did no better than predicting no change, and those with a gap of over 6 eV were about 1.2 eV off. The work and the dipole are unchecked. About a fifth of the library was added after this comparison: most of its magnets, ordered alloys and semimetals, every crystal of over 24 atoms, and those with Pr, Nd or a noble gas.", "properties": {"valence offset": {"bar": "missed, with a mean error in a change of 0.92 eV, against a bar of 0.35 and 1.76 for predicting no change", "least_change_taken_as_resolved": "0.95 eV"}, "conduction offset": {"bar": "missed, with a mean error in a change of 0.70 eV, against a bar of 0.35 and 1.42 for predicting no change", "least_change_taken_as_resolved": "0.95 eV"}}}, "warnings": ["Nothing tests how far the two crystals would react in time, or whether this interface could be grown. Other faces, endings or oxygen contents can give very different values."], "caution": "Some of these results are doubtful; see the notes after them.", "substrate": {"formula": "BaAgP", "space_group": "P6_3/mmc", "lattice_lengths_A": [4.484, 4.484, 8.865], "face": "(0001)", "cells_in_the_ending": 2, "outer_planes_before_relaxing": "Ba, Ag₂P₂ at 2.2 Å", "on_the_relaxed_bare_face": "each element's outermost atom lies at a depth of 0.0 Å for Ba, 1.6 Å for Ag and 1.7 Å for P", "hse06_gap_eV": 0.73, "r2scan_rvv10_gap_without_spin_orbit_coupling_eV": 0.39, "spin_orbit_coupling_included": true, "bare_ionisation_energy_eV": 1.51, "bare_electron_affinity_eV": 0.77}, "film": {"formula": "CaCd2Sb2", "space_group": "P-3m1", "lattice_lengths_A": [4.666, 4.666, 7.579], "face": "(0001)", "cells_in_the_ending": 1, "outer_planes_before_relaxing": "Cd, Sb at 1.0 Å, Ca at 2.8 Å", "on_the_relaxed_bare_face": "each element's outermost atom lies at a depth of 0.0 Å for Cd, 0.7 Å for Sb and 2.7 Å for Ca", "note": "The lattice lengths are the unstrained crystal's, and the bare levels the strained film's.", "hse06_gap_eV": 0.58, "r2scan_rvv10_gap_without_spin_orbit_coupling_eV": 0.54, "spin_orbit_coupling_included": true, "bare_ionisation_energy_eV": 3.61, "bare_electron_affinity_eV": 3.03}, "fit": "2 cells of CaCd₂Sb₂(0001) on 2 of BaAgP(0001), with [11-20] along [11-20], in 34.8 Å² and 60 atoms; the film is strained by −3.9% and −3.9% in the plane and +3.0% along its normal", "values": {"valence_offset_eV": -0.48, "conduction_offset_eV": -0.64, "work_of_separation_J_per_m2": 1.14, "shortest_distance_across_A": 2.6, "interface_dipole_eV": 1.62, "alignment": "staggered (type II), with the lower conduction edge in CaCd₂Sb₂ and the higher valence edge in BaAgP"}, "standard_errors": {"valence_offset_eV": 0.2, "conduction_offset_eV": 0.2, "interface_dipole_eV": 0.2}, "definitions": {"valence_offset_eV": "The film's valence edge less the substrate's.", "conduction_offset_eV": "The film's conduction edge less the substrate's.", "work_of_separation_J_per_m2": "The energy to part the interface into two relaxed slabs, with the film still strained.", "shortest_distance_across_A": "The shortest distance between an atom of the substrate and one of the film.", "interface_dipole_eV": "How far joining raises the film's levels against the substrate's, from where a common vacuum level puts them.", "standard_errors": "Rough allowances for tied endings, a field in a slab, charge in r²SCAN's bands or a semimetal's gap on the k-mesh. They aren't statistical, and leave out the method's own error."}, "search": ["the learned potential PET-MAD, with D3's dispersion, relaxed 32 placings, and has a work of separation of 1.17 J/m² for this one", "BaAgP(0001) is made neutral by a partly filled outer plane, and ends, before relaxing and in 2 cells of its face, in Ba, Ag₂P₂ at 2.2 Å", "CaCd₂Sb₂ ends, before relaxing and in one cell of its face, in Cd, Sb at 1.0 Å, Ca at 2.8 Å"], "other_endings": [], "bonding": "shortest distance across 2.60 Å (Cd–P, the film's atom first); contacts within 1.17 times their covalent radii and 0.7 Å of both atoms' shortest: Cd–P 2.9 per nm² at 2.60 Å, Cd–Ag 2.9 per nm² at 3.11 Å, Cd–Ba 5.7 per nm² at 3.53–3.54 Å, Sb–Ba 8.6 per nm² at 3.55–3.72 Å", "structure": {"cell_A": [[4.484, 0.0, 0.0], [0.0, 7.766, 0.0], [0.0, 0.0, 57.6]], "symbols": "Ba Ag P Ag P Ba Ba Ag P Ag P Ba Ba Ag P Ag P Ba Ba Ag P Ag P Ba Ba Ag P Ag P Ba Cd Sb Ca Sb Cd Cd Sb Ca Sb Cd Cd Sb Ca Sb Cd Cd Sb Ca Sb Cd Cd Sb Ca Sb Cd Cd Sb Ca Sb Cd", "substrate_atoms": 30, "positions_from_the_learned_potential_A": [[4.48, 0.08, 6.71], [2.24, 1.42, 8.61], [2.24, 6.47, 8.4], [4.48, 5.01, 8.35], [4.48, 2.54, 8.75], [4.48, 7.72, 10.77], [2.24, 3.93, 10.75], [2.24, 6.47, 12.98], [2.24, 1.29, 12.98], [4.48, 2.59, 12.98], [0.0, 5.18, 12.98], [0.0, 0.0, 15.19], [2.24, 3.88, 15.19], [2.24, 1.29, 17.41], [2.24, 6.47, 17.41], [0.0, 5.18, 17.41], [4.48, 2.59, 17.41], [0.0, 0.0, 19.63], [2.24, 3.88, 19.63], [2.24, 6.47, 21.84], [2.24, 1.29, 21.84], [4.48, 2.59, 21.84], [0.0, 5.18, 21.84], [4.48, 0.02, 24.09], [2.25, 3.86, 24.06], [2.24, 1.21, 26.33], [2.24, 6.46, 26.27], [0.0, 5.23, 26.29], [4.48, 2.6, 26.11], [2.25, 3.74, 28.23], [2.24, 1.68, 50.89], [4.48, 2.97, 50.17], [4.48, 0.38, 48.18], [2.24, 1.68, 46.35], [0.0, 2.97, 45.24], [2.24, 1.67, 43.34], [4.48, 2.97, 42.24], [4.48, 0.38, 40.39], [2.24, 1.68, 38.54], [0.0, 2.97, 37.43], [2.24, 1.67, 35.54], [4.48, 2.97, 34.36], [4.48, 0.18, 32.68], [2.24, 1.32, 30.76], [0.0, 2.92, 30.86], [4.48, 5.56, 50.89], [2.24, 6.85, 50.17], [2.24, 4.27, 48.18], [4.48, 5.56, 46.35], [2.24, 6.85, 45.24], [4.48, 5.56, 43.34], [2.24, 6.85, 42.24], [2.24, 4.26, 40.39], [4.48, 5.56, 38.54], [2.24, 6.85, 37.43], [4.48, 5.56, 35.54], [2.24, 6.86, 34.53], [2.24, 4.5, 32.55], [4.48, 5.66, 30.39], [2.23, 7.1, 28.8]], "relaxed_positions_A": [[4.48, 0.08, 6.71], [2.24, 1.42, 8.61], [2.24, 6.47, 8.4], [4.48, 5.01, 8.35], [4.48, 2.54, 8.75], [4.48, 7.72, 10.77], [2.24, 3.93, 10.75], [2.24, 6.47, 12.98], [2.24, 1.29, 12.98], [4.48, 2.59, 12.98], [0.0, 5.18, 12.98], [0.0, 0.0, 15.19], [2.24, 3.88, 15.19], [2.24, 1.29, 17.41], [2.24, 6.47, 17.41], [0.0, 5.18, 17.41], [4.48, 2.59, 17.41], [0.0, 0.0, 19.63], [2.24, 3.88, 19.63], [2.24, 6.47, 21.84], [2.24, 1.29, 21.84], [4.48, 2.59, 21.84], [0.0, 5.18, 21.84], [4.48, 0.02, 24.08], [2.24, 3.86, 24.05], [2.24, 1.19, 26.32], [2.24, 6.44, 26.3], [-0.0, 5.23, 26.28], [4.48, 2.58, 26.14], [2.24, 3.72, 28.18], [2.24, 1.67, 50.93], [4.48, 2.96, 50.21], [4.48, 0.37, 48.22], [2.24, 1.66, 46.39], [0.0, 2.96, 45.28], [2.24, 1.66, 43.38], [4.48, 2.96, 42.28], [4.48, 0.37, 40.43], [2.24, 1.66, 38.58], [0.0, 2.96, 37.48], [2.24, 1.66, 35.58], [4.48, 2.96, 34.4], [4.48, 0.2, 32.72], [2.24, 1.33, 30.8], [-0.0, 2.92, 30.8], [4.48, 5.55, 50.93], [2.24, 6.84, 50.21], [2.24, 4.25, 48.22], [4.48, 5.55, 46.39], [2.24, 6.84, 45.28], [4.48, 5.54, 43.38], [2.24, 6.84, 42.28], [2.24, 4.25, 40.43], [4.48, 5.55, 38.58], [2.24, 6.84, 37.48], [4.48, 5.54, 35.58], [2.24, 6.83, 34.56], [2.24, 4.47, 32.54], [4.48, 5.68, 30.42], [2.24, 7.09, 28.81]], "largest_force_eV_per_A": 0.043}, "notes_on_the_results": {"warnings": ["Alone, the slab of BaAgP has states deep in its gap, as a face that isn't fully reconstructed does. Its bare levels, the dipole and the work may therefore be far from a real surface's, and so may the line-up where the crystals hardly bond.", "In the slab of CaCd₂Sb₂, the elements' potentials have shifted from the bulk's by amounts that differ by 0.26 eV, and their mean places its edges.", "In r²SCAN's narrower gaps the two crystals' bands overlap, so charge that passes between them may make the offsets too small."]}, "run_times": ["structure search with the learned potential PET-MAD and D3 (60 atoms): 109 s on 16 vCPUs (AMD EPYC).", "r²SCAN+rVV10 potentials and edges of a bulk crystal in our DFT code, 2 runs (5 to 6 atoms): 4 to 8 s each on 16 vCPUs (AMD EPYC).", "HSE06 band edges of a bulk crystal in our DFT code, 2 runs (5 to 6 atoms): 7 to 8 s each on 16 vCPUs (AMD EPYC).", "r²SCAN+rVV10 relaxation of a slab in our DFT code, 3 runs (30 to 60 atoms): 22 to 312 s each on 16 vCPUs (AMD EPYC, Intel Xeon).", "r²SCAN+rVV10 single point of a slab in our DFT code, 2 runs (30 to 60 atoms): 97 to 485 s each on 16 vCPUs (AMD EPYC).", "r²SCAN+rVV10 single point of a slab in our DFT code (30 atoms): 71 s on 16 vCPUs (Intel Xeon)."]}